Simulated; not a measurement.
{"material": "P-4m2 AlInAs₂(100) [zincblende (110)] on F-43m BN(110)", "family": "junctions of semiconductors and insulators", "design": {"substrate": "BN F-43m", "film": "AlInAs2", "fit": 1}, "method": "One abrupt interface between two stoichiometric slabs in vacuum, at 0 K, with the film strained to the substrate. Indices are on the axes of each space group's standard setting. Each crystal was relaxed beforehand in r²SCAN+rVV10 in VASP. The learned potential PET-MAD ranked its faces and endings, and with D3 chose the arrangement, and but for magnetic metals and some other magnets set the film's thinning and inner displacements and each slab's far face, which DFT holds as they are. r²SCAN+rVV10 in our DFT code (PAW, 480 eV, dipole correction) relaxed up to 6 Å on each side of the interface, and the same atoms of each slab alone, for up to three pairs of endings. The values are those of the pair with the highest work of separation less the cost of its two cuts, which is the potential's less what the bare slabs gain in DFT. Band edges are those of the unstrained bulk crystals in HSE06, plus any spin–orbit shift from r²SCAN in VASP, lined up by the atoms' potentials in each slab's middle, and followed to the interface along any field there.", "check_against_measurements": {"summary": "The valence offsets were compared with published measurements on 103 pairs, whatever face was measured, and the conduction offsets on 40, many of them derived from measured gaps. They were 0.91 and 0.93 eV off (root mean square). Half of the valence offsets were within 0.38 eV, but 19 missed by over 1 eV, and the worst by 3.9 eV. Sorted afterwards, those with a face that is said to be made neutral by a partly filled plane, or with a warning of a field, did no better than predicting no change, and those with a gap of over 6 eV were about 1.2 eV off. The work and the dipole are unchecked. About a fifth of the library was added after this comparison: most of its magnets, ordered alloys and semimetals, every crystal of over 24 atoms, and those with Pr, Nd or a noble gas.", "properties": {"valence offset": {"bar": "missed, with a mean error in a change of 0.92 eV, against a bar of 0.35 and 1.76 for predicting no change", "least_change_taken_as_resolved": "0.95 eV"}, "conduction offset": {"bar": "missed, with a mean error in a change of 0.70 eV, against a bar of 0.35 and 1.42 for predicting no change", "least_change_taken_as_resolved": "0.95 eV"}}}, "known_limit": "Our DFT code often warns that a k-mesh, which is shifted off Γ, lacks the crystal's symmetry. For 107 bulk crystals with that warning, the HSE06 gaps were within 0.1 eV of VASP's. Its effect on the slabs is untested.", "warnings": ["Under this face, AlInAs₂'s ordered cell has planes with unlike shares of In and Al, where a random alloy's are alike. So its bare levels and the values belong to this ordering and ending, and needn't be the alloy's.", "AlInAs₂ is a small ordered cell, which stands for a crystal whose mixed atoms are usually disordered. Its gap and band edges may differ from a random one's by a few tenths of an eV.", "Nothing tests how far the two crystals would react in time, or whether this interface could be grown. Other faces, endings or oxygen contents can give very different values."], "substrate": {"formula": "BN", "space_group": "F-43m", "lattice_lengths_A": [3.611, 3.611, 3.611], "face": "(110)", "cells_in_the_ending": 1, "outer_planes_before_relaxing": "BN, BN at 1.3 Å, BN at 2.6 Å", "on_the_relaxed_bare_face": "each element's outermost atom lies at a depth of 0.0 Å for N and 0.2 Å for B", "hse06_gap_eV": 5.79, "r2scan_rvv10_gap_without_spin_orbit_coupling_eV": 4.96, "spin_orbit_coupling_included": false, "bare_ionisation_energy_eV": 7.94, "bare_electron_affinity_eV": 2.15}, "film": {"formula": "AlInAs2", "space_group": "P-4m2", "lattice_lengths_A": [4.14, 4.14, 5.898], "face": "(100)", "cells_in_the_ending": 1, "outer_planes_before_relaxing": "InAs, AlAs at 2.1 Å", "on_the_relaxed_bare_face": "each element's outermost atom lies at a depth of 0.0 Å for As, 0.6 Å for In and 2.2 Å for Al", "note": "The lattice lengths are the unstrained crystal's, and the bare levels the strained film's.", "hse06_gap_eV": 1.4, "r2scan_rvv10_gap_without_spin_orbit_coupling_eV": 1.22, "spin_orbit_coupling_included": true, "bare_ionisation_energy_eV": 5.31, "bare_electron_affinity_eV": 3.92}, "fit": "3 cells of AlInAs₂(100) on 8 of BN(110), with [011] along [001], in 73.7 Å² and 248 atoms; the film is strained by +0.7% and +0.0% in the plane and −0.1% along its normal", "values": {"valence_offset_eV": 2.73, "conduction_offset_eV": -1.66, "work_of_separation_J_per_m2": 0.25, "shortest_distance_across_A": 3.19, "interface_dipole_eV": 0.1, "alignment": "straddling (type I), with the lower conduction edge in AlInAs₂ and the higher valence edge in AlInAs₂"}, "standard_errors": {}, "definitions": {"valence_offset_eV": "The film's valence edge less the substrate's.", "conduction_offset_eV": "The film's conduction edge less the substrate's.", "work_of_separation_J_per_m2": "The energy to part the interface into two relaxed slabs, with the film still strained.", "shortest_distance_across_A": "The shortest distance between an atom of the substrate and one of the film.", "interface_dipole_eV": "How far joining raises the film's levels against the substrate's, from where a common vacuum level puts them."}, "search": ["the learned potential PET-MAD, with D3's dispersion, relaxed 32 placings of 2 pairs of endings, and has a work of separation of 0.20 J/m² for this one", "BN ends, before relaxing and in one cell of its face, in BN, BN at 1.3 Å, BN at 2.6 Å", "AlInAs₂ ends, before relaxing and in one cell of its face, in InAs, AlAs at 2.1 Å", "AlInAs₂'s indices are on its ordered cell's axes, and its (100) is the (110) face of its parent zincblende"], "other_endings": ["in the same DFT with AlInAs₂ ending in AlAs, InAs at 2.1 Å, which ranks 0.03 J/m² behind: valence offset +2.27 eV, conduction offset −2.12 eV, dipole −0.22 eV and work of separation 0.23 J/m², with a bare ionisation energy of 5.46 eV for AlInAs₂ and Al–N nearest across (its joined cell's furthest atom, of As, moved 0.64 Å)"], "bonding": "shortest distance across 3.19 Å (As–N, the film's atom first); contacts within 1.17 times their covalent radii and 0.7 Å of both atoms' shortest: none", "structure": {"cell_A": [[0.0, 7.221, 0.0], [-10.212, 0.0, 0.0], [0.0, 0.0, 53.76]], "symbols": "B N B N B N B N B N B N B N B N B N B N B N B N B N B N B N B N B N B N B N B N B N B N B N B N B N B N B N B N B N B N B N B N B N B N B N B N B N B N B N B N B N B N B N B N B N B N B N B N B N B N B N B N B N B N B N B N B N B N B N B N B N B N B N B N B N B N B N B N B N B N B N B N B N B N B N B N B N B N B N B N B N B N B N B N B N B N B N B N Al As In As Al As In As Al As In As Al As In As Al As In As Al As In As Al As In As Al As In As Al As In As Al As In As Al As In As Al As In As Al As In As Al As In As Al As In As Al As In As Al As In As Al As In As", "substrate_atoms": 176, "positions_from_the_learned_potential_A": [[-7.66, 3.42, 7.63], [-6.38, 2.76, 7.41], [-6.38, 1.8, 8.63], [-7.66, 0.92, 8.65], [-7.66, 7.22, 9.98], [-6.38, 2.71, 9.96], [-6.38, 1.81, 11.23], [-7.66, 0.9, 11.23], [-7.66, 3.61, 12.5], [-6.38, 2.71, 12.5], [-6.38, 1.81, 13.78], [-7.66, 0.9, 13.78], [-7.66, 0.0, 15.06], [-6.38, 2.71, 15.06], [-6.38, 1.81, 16.33], [-7.66, 0.9, 16.33], [-7.66, 7.22, 17.58], [-6.38, 2.7, 17.61], [-6.38, 1.8, 18.92], [-7.66, 0.92, 18.91], [-7.66, 7.03, 19.93], [-6.39, 2.76, 20.16], [-7.66, 7.03, 7.63], [-6.38, 6.38, 7.41], [-6.38, 5.41, 8.63], [-7.66, 4.53, 8.65], [-7.66, 3.61, 9.98], [-6.38, 6.32, 9.96], [-6.38, 5.42, 11.23], [-7.66, 4.51, 11.23], [-7.66, 7.22, 12.5], [-6.38, 6.32, 12.5], [-6.38, 5.42, 13.78], [-7.66, 4.51, 13.78], [-7.66, 3.61, 15.06], [-6.38, 6.32, 15.06], [-6.38, 5.42, 16.33], [-7.66, 4.51, 16.33], [-7.66, 3.6, 17.59], [-6.38, 6.32, 17.6], [-6.38, 5.41, 18.92], [-7.66, 4.53, 18.92], [-7.65, 3.43, 19.94], [-6.38, 6.38, 20.16], [-5.11, 3.42, 7.63], [-3.83, 2.76, 7.41], [-3.83, 1.8, 8.63], [-5.11, 0.92, 8.65], [-5.11, 7.22, 9.98], [-3.83, 2.71, 9.96], [-3.83, 1.81, 11.23], [-5.11, 0.9, 11.23], [-5.11, 3.61, 12.5], [-3.83, 2.71, 12.5], [-3.83, 1.81, 13.78], [-5.11, 0.9, 13.78], [-5.11, 0.0, 15.06], [-3.83, 2.71, 15.06], [-3.83, 1.81, 16.33], [-5.11, 0.9, 16.33], [-5.1, 7.22, 17.58], [-3.83, 2.71, 17.61], [-3.83, 1.8, 18.92], [-5.11, 0.93, 18.91], [-5.1, 7.04, 19.93], [-3.82, 2.76, 20.15], [-5.11, 7.03, 7.63], [-3.83, 6.38, 7.41], [-3.83, 5.41, 8.63], [-5.11, 4.53, 8.65], [-5.11, 3.61, 9.98], [-3.83, 6.32, 9.96], [-3.83, 5.42, 11.23], [-5.11, 4.51, 11.23], [-5.11, 7.22, 12.5], [-3.83, 6.32, 12.5], [-3.83, 5.42, 13.78], [-5.11, 4.51, 13.78], [-5.11, 3.61, 15.06], [-3.83, 6.32, 15.06], [-3.83, 5.42, 16.33], [-5.11, 4.51, 16.33], [-5.1, 3.6, 17.59], [-3.83, 6.32, 17.61], [-3.82, 5.41, 18.92], [-5.1, 4.53, 18.92], [-5.1, 3.42, 19.95], [-3.82, 6.38, 20.15], [-2.55, 3.42, 7.63], [-1.28, 2.76, 7.41], [-1.28, 1.8, 8.63], [-2.55, 0.92, 8.65], [-2.55, 7.22, 9.98], [-1.28, 2.71, 9.96], [-1.28, 1.81, 11.23], [-2.55, 0.9, 11.23], [-2.55, 3.61, 12.5], [-1.28, 2.71, 12.5], [-1.28, 1.81, 13.78], [-2.55, 0.9, 13.78], [-2.55, 0.0, 15.06], [-1.28, 2.71, 15.06], [-1.28, 1.81, 16.33], [-2.55, 0.9, 16.33], [-2.55, 7.22, 17.58], [-1.27, 2.7, 17.6], [-1.27, 1.8, 18.92], [-2.55, 0.92, 18.91], [-2.55, 7.04, 19.94], [-1.27, 2.76, 20.14], [-2.55, 7.03, 7.63], [-1.28, 6.38, 7.41], [-1.28, 5.41, 8.63], [-2.55, 4.53, 8.65], [-2.55, 3.61, 9.98], [-1.28, 6.32, 9.96], [-1.28, 5.42, 11.23], [-2.55, 4.51, 11.23], [-2.55, 7.22, 12.5], [-1.28, 6.32, 12.5], [-1.28, 5.42, 13.78], [-2.55, 4.51, 13.78], [-2.55, 3.61, 15.06], [-1.28, 6.32, 15.06], [-1.28, 5.42, 16.33], [-2.55, 4.51, 16.33], [-2.55, 3.6, 17.58], [-1.28, 6.32, 17.61], [-1.27, 5.41, 18.92], [-2.54, 4.53, 18.91], [-2.55, 3.42, 19.93], [-1.27, 6.37, 20.17], [-0.0, 3.42, 7.63], [-8.94, 2.76, 7.41], [-8.94, 1.8, 8.63], [-0.0, 0.92, 8.65], [-10.21, 7.22, 9.98], [-8.94, 2.71, 9.96], [-8.94, 1.81, 11.23], [-10.21, 0.9, 11.23], [0.0, 3.61, 12.5], [-8.94, 2.71, 12.5], [-8.94, 1.81, 13.78], [-10.21, 0.9, 13.78], [-10.21, 0.0, 15.06], [-8.94, 2.71, 15.06], [-8.94, 1.81, 16.33], [0.0, 0.9, 16.33], [-10.21, 7.22, 17.58], [-8.94, 2.7, 17.61], [-8.94, 1.8, 18.93], [-0.0, 0.92, 18.92], [-10.21, 7.03, 19.94], [-8.94, 2.77, 20.17], [-0.0, 7.03, 7.63], [-8.94, 6.38, 7.41], [-8.94, 5.41, 8.63], [-0.0, 4.53, 8.65], [-10.21, 3.61, 9.98], [-8.94, 6.32, 9.96], [-8.94, 5.42, 11.23], [-10.21, 4.51, 11.23], [0.0, 7.22, 12.5], [-8.94, 6.32, 12.5], [-8.94, 5.42, 13.78], [-10.21, 4.51, 13.78], [-10.21, 3.61, 15.06], [-8.94, 6.32, 15.06], [-8.94, 5.42, 16.33], [0.0, 4.51, 16.33], [-0.0, 3.61, 17.59], [-8.94, 6.32, 17.6], [-8.93, 5.42, 18.91], [-10.21, 4.53, 18.91], [-0.0, 3.42, 19.93], [-8.93, 6.37, 20.15], [-2.48, 0.75, 45.61], [-1.39, 5.88, 46.35], [-2.23, 4.7, 44.12], [-1.45, 2.19, 43.95], [-2.26, 1.05, 41.91], [-1.33, 5.97, 41.96], [-2.25, 4.68, 39.87], [-1.47, 2.17, 39.87], [-2.25, 1.07, 37.8], [-1.32, 5.99, 37.8], [-2.25, 4.68, 35.73], [-1.47, 2.17, 35.73], [-2.25, 1.07, 33.66], [-1.32, 5.99, 33.66], [-2.25, 4.68, 31.59], [-1.47, 2.17, 31.59], [-2.25, 1.07, 29.52], [-1.32, 5.99, 29.52], [-2.25, 4.67, 27.47], [-1.47, 2.15, 27.46], [-2.23, 1.07, 25.35], [-1.31, 5.98, 25.37], [-2.49, 4.33, 23.73], [-1.6, 1.97, 23.17], [-5.88, 3.15, 45.61], [-4.8, 1.07, 46.35], [-5.63, 7.11, 44.12], [-4.85, 4.6, 43.95], [-5.66, 3.46, 41.91], [-4.74, 1.16, 41.96], [-5.65, 7.09, 39.87], [-4.87, 4.58, 39.87], [-5.65, 3.47, 37.8], [-4.72, 1.18, 37.8], [-5.65, 7.09, 35.73], [-4.87, 4.58, 35.73], [-5.65, 3.47, 33.66], [-4.72, 1.18, 33.66], [-5.65, 7.09, 31.59], [-4.87, 4.58, 31.59], [-5.65, 3.47, 29.52], [-4.72, 1.18, 29.52], [-5.65, 7.08, 27.46], [-4.89, 4.55, 27.43], [-5.64, 3.48, 25.28], [-4.7, 1.19, 25.37], [-5.87, 6.74, 23.75], [-4.98, 4.42, 23.11], [-9.28, 5.56, 45.61], [-8.2, 3.48, 46.35], [-9.03, 2.29, 44.12], [-8.26, 7.0, 43.95], [-9.07, 5.87, 41.91], [-8.14, 3.56, 41.96], [-9.06, 2.27, 39.87], [-8.27, 6.99, 39.87], [-9.05, 5.88, 37.8], [-8.12, 3.58, 37.8], [-9.06, 2.27, 35.73], [-8.27, 6.99, 35.73], [-9.05, 5.88, 33.66], [-8.12, 3.58, 33.66], [-9.06, 2.27, 31.59], [-8.27, 6.99, 31.59], [-9.05, 5.88, 29.52], [-8.12, 3.58, 29.52], [-9.04, 2.28, 27.45], [-8.28, 6.99, 27.48], [-9.04, 5.93, 25.37], [-8.12, 3.62, 25.36], [-9.3, 1.98, 23.72], [-8.37, 6.85, 23.22]], "relaxed_positions_A": [[-7.66, 3.42, 7.63], [-6.38, 2.76, 7.41], [-6.38, 1.8, 8.63], [-7.66, 0.92, 8.65], [-7.66, 7.22, 9.98], [-6.38, 2.71, 9.96], [-6.38, 1.81, 11.23], [-7.66, 0.9, 11.23], [-7.66, 3.61, 12.5], [-6.38, 2.71, 12.5], [-6.38, 1.81, 13.78], [-7.66, 0.9, 13.78], [-7.66, 0.0, 15.06], [-6.38, 2.71, 15.06], [-6.38, 1.81, 16.33], [-7.66, 0.9, 16.33], [-7.66, 7.22, 17.59], [-6.38, 2.7, 17.61], [-6.38, 1.79, 18.94], [-7.66, 0.92, 18.92], [-7.66, 7.04, 19.95], [-6.38, 2.75, 20.16], [-7.66, 7.03, 7.63], [-6.38, 6.38, 7.41], [-6.38, 5.41, 8.63], [-7.66, 4.53, 8.65], [-7.66, 3.61, 9.98], [-6.38, 6.32, 9.96], [-6.38, 5.42, 11.23], [-7.66, 4.51, 11.23], [-7.66, 7.22, 12.5], [-6.38, 6.32, 12.5], [-6.38, 5.42, 13.78], [-7.66, 4.51, 13.78], [-7.66, 3.61, 15.06], [-6.38, 6.32, 15.06], [-6.38, 5.42, 16.33], [-7.66, 4.51, 16.33], [-7.65, 3.6, 17.6], [-6.39, 6.31, 17.61], [-6.38, 5.4, 18.94], [-7.66, 4.52, 18.92], [-7.65, 3.42, 19.95], [-6.38, 6.37, 20.15], [-5.11, 3.42, 7.63], [-3.83, 2.76, 7.41], [-3.83, 1.8, 8.63], [-5.11, 0.92, 8.65], [-5.11, 7.22, 9.98], [-3.83, 2.71, 9.96], [-3.83, 1.81, 11.23], [-5.11, 0.9, 11.23], [-5.11, 3.61, 12.5], [-3.83, 2.71, 12.5], [-3.83, 1.81, 13.78], [-5.11, 0.9, 13.78], [-5.11, 0.0, 15.06], [-3.83, 2.71, 15.06], [-3.83, 1.81, 16.33], [-5.11, 0.9, 16.33], [-5.11, 7.21, 17.59], [-3.83, 2.7, 17.6], [-3.83, 1.8, 18.94], [-5.1, 0.92, 18.91], [-5.1, 7.04, 19.94], [-3.82, 2.76, 20.15], [-5.11, 7.03, 7.63], [-3.83, 6.38, 7.41], [-3.83, 5.41, 8.63], [-5.11, 4.53, 8.65], [-5.11, 3.61, 9.98], [-3.83, 6.32, 9.96], [-3.83, 5.42, 11.23], [-5.11, 4.51, 11.23], [-5.11, 7.22, 12.5], [-3.83, 6.32, 12.5], [-3.83, 5.42, 13.78], [-5.11, 4.51, 13.78], [-5.11, 3.61, 15.06], [-3.83, 6.32, 15.06], [-3.83, 5.42, 16.33], [-5.11, 4.51, 16.33], [-5.11, 3.6, 17.6], [-3.83, 6.31, 17.6], [-3.83, 5.4, 18.94], [-5.11, 4.53, 18.93], [-5.1, 3.43, 19.98], [-3.83, 6.38, 20.16], [-2.55, 3.42, 7.63], [-1.28, 2.76, 7.41], [-1.28, 1.8, 8.63], [-2.55, 0.92, 8.65], [-2.55, 7.22, 9.98], [-1.28, 2.71, 9.96], [-1.28, 1.81, 11.23], [-2.55, 0.9, 11.23], [-2.55, 3.61, 12.5], [-1.28, 2.71, 12.5], [-1.28, 1.81, 13.78], [-2.55, 0.9, 13.78], [-2.55, 0.0, 15.06], [-1.28, 2.71, 15.06], [-1.28, 1.81, 16.33], [-2.55, 0.9, 16.33], [-2.55, 7.21, 17.59], [-1.28, 2.7, 17.6], [-1.27, 1.79, 18.93], [-2.55, 0.92, 18.92], [-2.55, 7.04, 19.96], [-1.27, 2.77, 20.13], [-2.55, 7.03, 7.63], [-1.28, 6.38, 7.41], [-1.28, 5.41, 8.63], [-2.55, 4.53, 8.65], [-2.55, 3.61, 9.98], [-1.28, 6.32, 9.96], [-1.28, 5.42, 11.23], [-2.55, 4.51, 11.23], [-2.55, 7.22, 12.5], [-1.28, 6.32, 12.5], [-1.28, 5.42, 13.78], [-2.55, 4.51, 13.78], [-2.55, 3.61, 15.06], [-1.28, 6.32, 15.06], [-1.28, 5.42, 16.33], [-2.55, 4.51, 16.33], [-2.56, 3.6, 17.59], [-1.28, 6.31, 17.61], [-1.27, 5.41, 18.94], [-2.55, 4.53, 18.92], [-2.55, 3.42, 19.94], [-1.27, 6.37, 20.17], [-0.0, 3.42, 7.63], [-8.94, 2.76, 7.41], [-8.94, 1.8, 8.63], [-0.0, 0.92, 8.65], [-10.21, 7.22, 9.98], [-8.94, 2.71, 9.96], [-8.94, 1.81, 11.23], [-10.21, 0.9, 11.23], [0.0, 3.61, 12.5], [-8.94, 2.71, 12.5], [-8.94, 1.81, 13.78], [-10.21, 0.9, 13.78], [-10.21, 0.0, 15.06], [-8.94, 2.71, 15.06], [-8.94, 1.81, 16.33], [0.0, 0.9, 16.33], [-10.21, 7.22, 17.59], [-8.94, 2.71, 17.61], [-8.94, 1.8, 18.94], [0.0, 0.92, 18.92], [-10.21, 7.03, 19.95], [-8.94, 2.77, 20.17], [-0.0, 7.03, 7.63], [-8.94, 6.38, 7.41], [-8.94, 5.41, 8.63], [-0.0, 4.53, 8.65], [-10.21, 3.61, 9.98], [-8.94, 6.32, 9.96], [-8.94, 5.42, 11.23], [-10.21, 4.51, 11.23], [0.0, 7.22, 12.5], [-8.94, 6.32, 12.5], [-8.94, 5.42, 13.78], [-10.21, 4.51, 13.78], [-10.21, 3.61, 15.06], [-8.94, 6.32, 15.06], [-8.94, 5.42, 16.33], [0.0, 4.51, 16.33], [-0.01, 3.6, 17.59], [-8.94, 6.32, 17.6], [-8.93, 5.41, 18.93], [-10.21, 4.53, 18.91], [-0.0, 3.43, 19.94], [-8.94, 6.36, 20.13], [-2.47, 0.74, 45.64], [-1.39, 5.88, 46.38], [-2.22, 4.7, 44.15], [-1.45, 2.19, 43.98], [-2.26, 1.05, 41.94], [-1.33, 5.97, 41.99], [-2.25, 4.67, 39.89], [-1.47, 2.17, 39.89], [-2.24, 1.06, 37.83], [-1.32, 5.99, 37.83], [-2.25, 4.67, 35.76], [-1.47, 2.17, 35.76], [-2.24, 1.06, 33.69], [-1.32, 5.99, 33.69], [-2.25, 4.67, 31.62], [-1.47, 2.17, 31.62], [-2.24, 1.06, 29.55], [-1.32, 5.99, 29.55], [-2.25, 4.67, 27.49], [-1.45, 2.16, 27.5], [-2.22, 1.09, 25.4], [-1.31, 5.99, 25.41], [-2.46, 4.34, 23.77], [-1.59, 1.97, 23.21], [-5.88, 3.15, 45.64], [-4.8, 1.07, 46.38], [-5.63, 7.1, 44.15], [-4.85, 4.59, 43.98], [-5.66, 3.46, 41.94], [-4.74, 1.15, 41.99], [-5.65, 7.08, 39.89], [-4.87, 4.58, 39.89], [-5.65, 3.47, 37.83], [-4.72, 1.17, 37.83], [-5.65, 7.08, 35.76], [-4.87, 4.58, 35.76], [-5.65, 3.47, 33.69], [-4.72, 1.17, 33.69], [-5.65, 7.08, 31.62], [-4.87, 4.58, 31.62], [-5.65, 3.47, 29.55], [-4.72, 1.17, 29.55], [-5.64, 7.08, 27.49], [-4.88, 4.55, 27.46], [-5.63, 3.49, 25.33], [-4.7, 1.18, 25.41], [-5.86, 6.75, 23.79], [-4.96, 4.43, 23.15], [-9.28, 5.56, 45.64], [-8.2, 3.47, 46.38], [-9.03, 2.29, 44.15], [-8.26, 7.0, 43.98], [-9.06, 5.86, 41.94], [-8.14, 3.56, 41.99], [-9.06, 2.27, 39.89], [-8.27, 6.98, 39.89], [-9.05, 5.88, 37.83], [-8.12, 3.58, 37.83], [-9.06, 2.27, 35.76], [-8.27, 6.98, 35.76], [-9.05, 5.88, 33.69], [-8.12, 3.58, 33.69], [-9.06, 2.27, 31.62], [-8.27, 6.98, 31.62], [-9.05, 5.88, 29.55], [-8.12, 3.58, 29.55], [-9.04, 2.27, 27.48], [-8.27, 6.98, 27.5], [-9.04, 5.91, 25.4], [-8.11, 3.6, 25.38], [-9.29, 1.95, 23.75], [-8.37, 6.83, 23.24]], "largest_force_eV_per_A": 0.192}, "run_times": ["structure search with the learned potential PET-MAD and D3 (248 atoms): 902 s on 16 vCPUs (Intel Xeon).", "r²SCAN+rVV10 potentials and edges of a bulk crystal in our DFT code, 2 runs (2 to 4 atoms): 4 to 5 s each on 16 vCPUs (AMD EPYC).", "HSE06 band edges of a bulk crystal in our DFT code, 2 runs (2 to 4 atoms): 6 to 7 s each on 16 vCPUs (AMD EPYC).", "r²SCAN+rVV10 relaxation of a slab in our DFT code, 5 runs (72 to 248 atoms): 67 to 970 s each on 16 vCPUs (AMD EPYC).", "r²SCAN+rVV10 single point of a slab in our DFT code, 5 runs (72 to 248 atoms): 45 to 272 s each on 16 vCPUs (AMD EPYC)."]}